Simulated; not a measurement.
{"series": "Single impacts of Ar at 25 eV on a free monolayer of h-BN, along the normal", "what_changes": "the aim", "about": "These values are gathered from the members' own records, and the series may have further members that aren't given here. A pair of members is compared in the methods that have both. The methods disagree on it if two put it in opposite orders, each by more than any stated margin, and it's otherwise too close to tell if one is within that margin. Signs are counted likewise. A percentage is null where the mean size is within the margin. Agreement between methods doesn't show that they're right.", "quantities": [{"quantity": "the share of its energy that the projectile takes away, in %", "methods_and_checks": ["Each value is from one trajectory of a neutral atom into a slab at rest, by Born–Oppenheimer dynamics in VASP in the functional that is named. It hasn't been checked against measurements. The periodic cells are small, which can change what leaves and the damage. Such cells were tested against much larger ones with Ar, on a learned potential. Where either cell lost an atom off its top, both lost as many in about 70%. The counts of broken bonds differed by 28% of their mean. Bonds are judged by distance."], "members": [{"member": "a point 0.1 Å from the highest B atom", "note": "In r²SCAN: The Ar is reflected, and keeps 0.83 eV (3.3% of its energy). Nothing else leaves within 194 fs. No bond is left broken or new.", "r²SCAN": 3.3}, {"member": "a point 0.1 Å from the middle of the widest gap between the top atoms", "note": "In r²SCAN: The Ar is reflected, and keeps 1.33 eV (5.3% of its energy). Nothing else leaves within 172 fs. No bond is left broken or new.", "r²SCAN": 5.3}, {"member": "point 1 of an evenly scattered sequence", "note": "In r²SCAN: The Ar is reflected, and keeps 1.08 eV (4.3% of its energy). Nothing else leaves within 192 fs. No bond is left broken or new.", "r²SCAN": 4.3}, {"member": "point 2 of an evenly scattered sequence", "note": "In r²SCAN: The Ar is reflected, and keeps 2.65 eV (10.6% of its energy). Nothing else leaves within 376 fs. No bond is left broken or new.", "r²SCAN": 10.6}]}, {"quantity": "the projectile's greatest depth beneath the host's highest atom, in Å", "methods_and_checks": ["Each value is from one trajectory of a neutral atom into a slab at rest, by Born–Oppenheimer dynamics in VASP in the functional that is named. It hasn't been checked against measurements."], "members": [{"member": "a point 0.1 Å from the highest B atom", "r²SCAN": -0.87}, {"member": "a point 0.1 Å from the middle of the widest gap between the top atoms", "r²SCAN": -0.71}, {"member": "point 1 of an evenly scattered sequence", "r²SCAN": -0.79}, {"member": "point 2 of an evenly scattered sequence", "r²SCAN": -0.71}]}, {"quantity": "the greatest kinetic energy of any of the slab's atoms, in eV", "methods_and_checks": ["Each value is from one trajectory of a neutral atom into a slab at rest, by Born–Oppenheimer dynamics in VASP in the functional that is named. It hasn't been checked against measurements."], "members": [{"member": "a point 0.1 Å from the highest B atom", "r²SCAN": 5.27}, {"member": "a point 0.1 Å from the middle of the widest gap between the top atoms", "r²SCAN": 3.21}, {"member": "point 1 of an evenly scattered sequence", "r²SCAN": 7.19}, {"member": "point 2 of an evenly scattered sequence", "r²SCAN": 10.92}]}, {"quantity": "the potential energy at the step with the greatest force on the projectile, in eV", "methods_and_checks": ["Single points in VASP on structures from one r²SCAN trajectory for each member, counted from the slab at rest and the projectile far away. All the methods share those structures, and what an impact leaves is partly chance, so their agreement doesn't make a jump between members a trend. No such energy has been checked against a measurement."], "members": [{"member": "a point 0.1 Å from the highest B atom", "r²SCAN": 13.38, "r²SCAN+rVV10": 13.24, "PBEsol": 12.49, "RPBE": 13.74}, {"member": "a point 0.1 Å from the middle of the widest gap between the top atoms", "r²SCAN": 13.08, "r²SCAN+rVV10": 12.93, "PBEsol": 12.08, "RPBE": 13.32}, {"member": "point 1 of an evenly scattered sequence", "r²SCAN": 11.91, "r²SCAN+rVV10": 11.76, "PBEsol": 11.07, "RPBE": 12.22}, {"member": "point 2 of an evenly scattered sequence", "r²SCAN": 10.11, "r²SCAN+rVV10": 9.97, "PBEsol": 9.42, "RPBE": 10.37}], "agreement": {"margin": 0.2, "all methods": {"on_each_member's_sign": {"agree": 4, "disagree": 0}, "on_each_pair's_order": {"agree": 6, "disagree": 0}}, "r²SCAN+rVV10 against r²SCAN": {"on_each_member's_sign": {"agree": 4, "disagree": 0}, "on_each_pair's_order": {"agree": 6, "disagree": 0}, "mean_difference": -0.145, "mean_absolute_difference_as_percent_of_the_mean_size": 1.2, "mean_absolute_difference_in_changes_between_members_as_percent_of_their_mean_size": 0.4}, "PBEsol against r²SCAN": {"on_each_member's_sign": {"agree": 4, "disagree": 0}, "on_each_pair's_order": {"agree": 6, "disagree": 0}, "mean_difference": -0.855, "mean_absolute_difference_as_percent_of_the_mean_size": 7.1, "mean_absolute_difference_in_changes_between_members_as_percent_of_their_mean_size": 8.9}, "RPBE against r²SCAN": {"on_each_member's_sign": {"agree": 4, "disagree": 0}, "on_each_pair's_order": {"agree": 6, "disagree": 0}, "mean_difference": 0.292, "mean_absolute_difference_as_percent_of_the_mean_size": 2.4, "mean_absolute_difference_in_changes_between_members_as_percent_of_their_mean_size": 3.7}}}]}